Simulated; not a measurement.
{"formula": "Ba2Al2O5", "space_group": "Imma", "property": "second-order optical susceptibility", "method": {"name": "the symmetry of the structure as r²SCAN relaxed it, within 0.03 Å", "program": "dft", "known_error": "It is exact for that structure, but the relaxation can lose a weak distortion, and can't find one that the starting structure's symmetry forbids."}, "notes": ["The remaining notes are on the crystal's structure and ground state.", "The gap in r²SCAN is typically 20 to 30% too narrow, by our tests."], "values": {"powder_d_pm_per_V": 0.0, "largest_d_with_pump_and_harmonic_polarised_alike_pm_per_V": 0.0}, "structure": {"cell": {"a": 5.687, "b": 14.811, "c": 5.812}, "sites": [["Ba", "8h", 0, 0.1184, 0.5072], ["Al", "4a", 0, 0, 0], ["Al", "4e", 0, 0.25, 0.0748], ["O", "4c", 0.25, 0.25, 0.25], ["O", "8g", 0.25, 0.0063, 0.25], ["O", "8h", 0, 0.1399, 0.9576]], "relaxed_in": "r²SCAN", "starting_structure": "a guess, made by putting other elements into a known structure and scaling its cell"}, "ground_state": {"method": "r²SCAN", "program": "dft", "energy_above_hull_meV_per_atom": 141, "magnetic_order": "none"}, "notes_on_the_results": {"notes": ["It is zero, since the crystal has an inversion centre.", "The remaining notes are on the crystal's structure and ground state.", "The crystal's relaxation began in space group Ima2 with 18 atoms in the primitive cell, and ended within 0.03 Å of the higher symmetry of space group Imma."]}}